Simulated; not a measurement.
{"formula": "Ba2RhOF6", "space_group": "Cc", "property": "infrared spectrum", "method": {"name": "r²SCAN, from the harmonic vibrations at Γ and the Born charges, with those charges from Berry phases, and with the electronic permittivity in PBEsol", "program": "dft", "known_error": "In our tests of r²SCAN on 200 measured infrared and Raman lines of 41 crystals, half of the frequencies were within 1.6% and nine in ten within 7%, soft ones worst, but no intensity was compared with a measurement; none of those tests was on a magnet."}, "notes": ["By symmetry, the optical modes are 28A′ + 29A″, seen in both Raman and infrared spectra.", "Only a few kinds of bond are examined in naming a mode's motion, so it may also stretch others.", "The lines are at their harmonic, transverse frequencies. Stability away from Γ wasn't calculated. Intensities are areas, averaged over directions and for a mole of the formula as it's written. A relative one has the largest as 100. Brackets give the direction of the field that is absorbed. Only the main shares of the kinetic energy are given.", "The remaining notes are on the crystal's structure and ground state.", "r²SCAN can choose the wrong magnetic order, or give one to a crystal that really has none."], "caution": "The crystal's structure or ground state is in some doubt; see the notes after the results.", "structure": {"cell": {"a": 11.445, "b": 9.377, "c": 7.035, "beta": 125.48}, "sites": [["Ba", "4a", 0, 0.1208, 0], ["Ba", "4a", 0.2022, 0.3291, 0.6559], ["Rh", "4a", 0.3762, 0.003, 0.5402], ["O", "4a", 0.368, 0.0738, 0.783], ["F", "4a", 0.0026, 0.1479, 0.3754], ["F", "4a", 0.0635, 0.4082, 0.1753], ["F", "4a", 0.1863, 0.089, 0.8893], ["F", "4a", 0.2796, 0.185, 0.3779], ["F", "4a", 0.318, 0.4619, 0.0504], ["F", "4a", 0.4762, 0.1721, 0.2089]], "relaxed_in": "r²SCAN", "starting_structure": "a guess, made by putting other elements into another crystal's structure, and relaxing or resizing it with learned potentials"}, "values": {"infrared_active_lines": 57, "strongest_line_cm-1": null}, "ground_state": {"method": "r²SCAN", "program": "dft", "energy_above_hull_meV_per_atom": 3, "magnetic_order": "antiferromagnetic"}, "notes_on_the_results": {"notes": ["HSE06 gave no electronic permittivity. The response to a field didn't converge with the k-points of our usual mesh, and no finer one was run. So PBEsol stood in for HSE06. In our tests PBEsol+U's value was 8 to 34% above HSE06's in seven magnets, and 81% in one with a narrow gap, so it doesn't compare well with another crystal's in HSE06. In PBEsol the gap is only 0.09 eV, under our limit of 0.1 eV, below which the response to a field may not be converged. The response to a field didn't converge with the k-points. The DFT code puts the error of ε∞ at 7.4. So the spectrum's numbers are only as calculated, and none but the number of lines counts as a value.", "The Born charges, as means over directions and each element's atoms, are 2.74 for Ba, 0.93 for Rh, −0.06 for O and −1.06 for F. A line's dipole needn't follow from the mean Born charges, since their principal values run from −3.27 to 3.16 for Rh, from −0.90 to 1.45 for O and from −2.45 to 0.29 for F.", "The remaining notes are on the crystal's structure and ground state.", "In r²SCAN, a gap as narrow as this crystal's is often half the real one, or less."]}, "run_times": {"this_property": ["r²SCAN finite-difference Γ-point phonons with their ground state (20 atoms, 140 k-points, spin-polarised): 1.8 h on 16 vCPUs (AMD EPYC).", "r²SCAN single point with Berry-phase polarisation, 61 runs (20 atoms, 150 k-points, spin-polarised): 27 s to 1.8 min each on 16 vCPUs, summing to 53 min.", "HSE06 single point (20 atoms, 3×3×3 k-mesh, spin-polarised): 2.1 min on 16 vCPUs (Intel Xeon).", "HSE06 DFPT permittivity and Born charges with their ground state (20 atoms, 3×3×3 k-mesh, spin-polarised): 65 min on 32 vCPUs (Intel Xeon).", "PBEsol single point (20 atoms, 32 k-points, spin-polarised): 21 s on 4 vCPUs (AMD EPYC).", "PBEsol single point (20 atoms, 140 k-points, spin-polarised): 34 s on 16 vCPUs (AMD EPYC).", "PBEsol single point with band energies, 6 runs (20 atoms, 140 k-points, spin-polarised): from 25 s (bands at 15 k-points) to 2.5 min (bands at 83 k-points) on 16 vCPUs, summing to 7.4 min.", "PBEsol DFPT permittivity and Born charges with their ground state, 2 runs (20 atoms, spin-polarised): 8.7 min (140 k-points, 640-point k-mesh for the field's response in a reduced basis) and 27 min (540 k-points, 1,400-point k-mesh for the field's response in a reduced basis) on 32 vCPUs.", "Together these used 99 vCPU-hours."]}}